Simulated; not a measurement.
{"material": "Pm-3m SrMnO₃(100) on F-43m BN(100)", "family": "junctions of semiconductors and insulators", "design": {"substrate": "BN F-43m", "film": "SrMnO3", "fit": 1}, "method": "One abrupt interface between two stoichiometric slabs in vacuum, at 0 K, with the film strained to the substrate. Indices are on the axes of each space group's standard setting. Each crystal was relaxed beforehand in r²SCAN+rVV10 in VASP. The learned potential PET-MAD ranked its faces and endings, and with D3 chose the arrangement, and but for magnetic metals and some other magnets set the film's thinning and inner displacements and each slab's far face, which DFT holds as they are. r²SCAN+rVV10 in our DFT code (PAW, 480 eV, dipole correction) relaxed up to 6 Å on each side of the interface, and the same atoms of each slab alone, for up to three pairs of endings. The values are those of the pair with the highest work of separation less the cost of its two cuts, which is the potential's less what the bare slabs gain in DFT. Band edges are those of the unstrained bulk crystals in HSE06, plus any spin–orbit shift from r²SCAN in VASP, lined up by the atoms' potentials in each slab's middle, and followed to the interface along any field there.", "check_against_measurements": {"summary": "The valence offsets were compared with published measurements on 103 pairs, whatever face was measured, and the conduction offsets on 40, many of them derived from measured gaps. They were 0.91 and 0.93 eV off (root mean square). Half of the valence offsets were within 0.38 eV, but 19 missed by over 1 eV, and the worst by 3.9 eV. Sorted afterwards, those with a face that is said to be made neutral by a partly filled plane, or with a warning of a field, did no better than predicting no change, and those with a gap of over 6 eV were about 1.2 eV off. The work and the dipole are unchecked. About a fifth of the library was added after this comparison: most of its magnets, ordered alloys and semimetals, every crystal of over 24 atoms, and those with Pr, Nd or a noble gas.", "properties": {"valence offset": {"bar": "missed, with a mean error in a change of 0.92 eV, against a bar of 0.35 and 1.76 for predicting no change", "least_change_taken_as_resolved": "0.95 eV"}, "conduction offset": {"bar": "missed, with a mean error in a change of 0.70 eV, against a bar of 0.35 and 1.42 for predicting no change", "least_change_taken_as_resolved": "0.95 eV"}}}, "known_limit": "Our DFT code often warns that a k-mesh, which is shifted off Γ, lacks the crystal's symmetry. For 107 bulk crystals with that warning, the HSE06 gaps were within 0.1 eV of VASP's. Its effect on the slabs is untested.", "warnings": ["HSE06 can miss a magnet's gap by over 1 eV. It makes those of iron(III)'s and chromium(III)'s oxides too wide, and those of manganese(II)'s compounds too narrow.", "Nothing tests how far the two crystals would react in time, or whether this interface could be grown. Other faces, endings or oxygen contents can give very different values."], "caution": "Some of these results are doubtful; see the notes after them.", "substrate": {"formula": "BN", "space_group": "F-43m", "lattice_lengths_A": [3.611, 3.611, 3.611], "face": "(100)", "cells_in_the_ending": 2, "outer_planes_before_relaxing": "B, N₂ at 0.9 Å, B₂ at 1.8 Å, N₂ at 2.7 Å", "on_the_relaxed_bare_face": "each element's outermost atom lies at a depth of 0.0 Å for B and 0.4 Å for N", "hse06_gap_eV": 5.79, "r2scan_rvv10_gap_without_spin_orbit_coupling_eV": 4.96, "spin_orbit_coupling_included": false, "bare_ionisation_energy_eV": 6.31, "bare_electron_affinity_eV": 0.52}, "film": {"formula": "SrMnO3", "space_group": "Pm-3m", "lattice_lengths_A": [3.789, 3.789, 3.789], "face": "(100)", "cells_in_the_ending": 1, "outer_planes_before_relaxing": "Mn₂O₄, Sr₂O₂ at 1.9 Å", "on_the_relaxed_bare_face": "each element's outermost atom lies at a depth of 0.0 Å for O, 0.1 Å for Mn and 1.9 Å for Sr", "space_group_note": "The group is that without the spins. The cell was relaxed in a magnetic order of lower symmetry.", "note": "The lattice lengths are the unstrained crystal's, and the bare levels the strained film's.", "hse06_gap_eV": 1.95, "r2scan_rvv10_gap_without_spin_orbit_coupling_eV": 0.97, "spin_orbit_coupling_included": false, "bare_ionisation_energy_eV": 7.81, "bare_electron_affinity_eV": 5.86}, "fit": "1 cell of SrMnO₃(100) on 4 of BN(100), with [01-1] along [01-1], in 26.1 Å² and 124 atoms; the film is strained by −4.7% and −4.7% in the plane and +3.9% along its normal", "values": {"valence_offset_eV": -0.17, "conduction_offset_eV": -4.01, "work_of_separation_J_per_m2": 4.35, "shortest_distance_across_A": 1.36, "interface_dipole_eV": 1.34, "alignment": "staggered (type II), with the lower conduction edge in SrMnO₃ and the higher valence edge in BN"}, "standard_errors": {}, "definitions": {"valence_offset_eV": "The film's valence edge less the substrate's.", "conduction_offset_eV": "The film's conduction edge less the substrate's.", "work_of_separation_J_per_m2": "The energy to part the interface into two relaxed slabs, with the film still strained.", "shortest_distance_across_A": "The shortest distance between an atom of the substrate and one of the film.", "interface_dipole_eV": "How far joining raises the film's levels against the substrate's, from where a common vacuum level puts them."}, "search": ["the learned potential PET-MAD, with D3's dispersion, relaxed 32 placings of 4 pairs of endings, and has a work of separation of 4.63 J/m² for this one", "BN(100) is made neutral by a partly filled outer plane, and ends, before relaxing and in 2 cells of its face, in B, N₂ at 0.9 Å, B₂ at 1.8 Å, N₂ at 2.7 Å", "SrMnO₃ ends, before relaxing and in one cell of its face, in Mn₂O₄, Sr₂O₂ at 1.9 Å", "the potential has no spin, and was given Ge in place of Mn"], "other_endings": ["in the same DFT with SrMnO₃ ending in Sr₂O₂, Mn₂O₄ at 1.9 Å, which ranks 0.51 J/m² behind: valence offset −0.69 eV, conduction offset −4.53 eV, dipole −3.31 eV and work of separation 3.91 J/m², with a bare ionisation energy of 3.69 eV for SrMnO₃ and O–B nearest across (its joined cell's furthest atom, of O, moved 0.50 Å; less sure, for next to no gap in the joined cell and states deep in a bare slab's gap)"], "bonding": "shortest distance across 1.36 Å (O–B, the film's atom first); contacts within 1.17 times their covalent radii and 0.7 Å of both atoms' shortest: O–B 11.5 per nm² at 1.36–1.54 Å, Mn–N 11.5 per nm² at 1.90–2.24 Å", "magnetism": ["bulk SrMnO₃ is antiferromagnetic, with 2.7 µB on Mn, which came lowest from 4 collinear starts in VASP's r²SCAN before it was relaxed, by 11 meV for each magnetic atom; longer and non-collinear orders weren't tried, and the real crystal's may differ", "in our DFT code's spheres, which differ from VASP's, its magnetic atoms nearest the interface have 2.3 to 3.0 µB on Mn, against 2.2 µB on Mn at the bare face; inside the slab they have 2.2 to 2.3 µB on Mn", "SrMnO₃'s cells are counted as magnetic ones, and its slab's moments needn't cancel", "SrMnO₃'s edges leave out spin–orbit coupling", "with spins started as in the bulk, the joined cell has 0.0 µB, and its parts 0.0"], "moments_of_the_structures_atoms_bohr_magnetons": [0.0, 0.0, 0.0, 0.0, 0.0, 0.0, 0.0, 0.0, 0.0, 0.0, 0.0, 0.0, 0.0, 0.0, 0.0, 0.0, 0.0, 0.0, 0.0, 0.0, -0.0, 0.0, 0.01, -0.0, -0.0, 0.01, 0.01, -0.0, -0.01, 0.04, 0.03, -0.0, 0.0, 0.0, 0.0, 0.0, 0.0, 0.0, 0.0, 0.0, 0.0, 0.0, 0.0, 0.0, 0.0, 0.0, 0.0, 0.0, 0.0, 0.0, 0.0, -0.0, 0.0, 0.0, 0.0, 0.0, -0.0, 0.03, 0.03, -0.01, -0.01, 0.05, 0.39, -0.01, 0.0, -0.01, 0.0, 0.01, 2.27, -0.0, -0.0, -2.27, 0.0, -0.0, 0.0, -0.0, 0.0, 0.0, 2.25, 0.0, 0.0, -2.25, 0.0, 0.0, -0.0, -0.0, -0.0, 0.0, 2.25, -0.0, -0.0, -2.25, -0.0, -0.0, 0.0, -0.01, 0.0, -0.01, 2.23, 0.01, 0.01, -2.26, 0.01, 0.01, -0.0, 0.01, -0.0, -0.02, 2.27, -0.03, -0.03, -2.25, -0.03, -0.03, 0.0, 0.08, 0.0, 0.06, 2.31, -0.04, -0.05, -2.97, 0.06, 0.06], "structure": {"cell_A": [[0.0, 5.106, 0.0], [-5.106, 0.0, 0.0], [0.0, 0.0, 50.4]], "symbols": "B N N B B N N B B N N B B N N B B N N B B N N B B N N B B N N B B N N B B N N B B N N B B N N B B N N B B N N B B N N B B N N B Sr O Sr O Mn O O Mn O O Sr O Sr O Mn O O Mn O O Sr O Sr O Mn O O Mn O O Sr O Sr O Mn O O Mn O O Sr O Sr O Mn O O Mn O O Sr O Sr O Mn O O Mn O O", "substrate_atoms": 64, "positions_from_the_learned_potential_A": [[-0.0, 0.0, 6.62], [-0.0, 3.84, 7.0], [-0.0, 1.27, 7.0], [-1.28, 3.83, 7.9], [-1.28, 1.28, 7.9], [-1.26, 2.55, 8.81], [-3.84, 2.55, 8.81], [-5.11, 0.0, 9.72], [-5.11, 2.55, 9.72], [-5.11, 3.83, 10.61], [-5.11, 1.28, 10.61], [-1.28, 3.83, 11.51], [-1.28, 1.28, 11.51], [-1.28, 2.55, 12.41], [-3.83, 2.55, 12.41], [-5.11, 0.0, 13.32], [-5.11, 2.55, 13.32], [-5.11, 3.83, 14.22], [-5.11, 1.28, 14.22], [-3.83, 1.28, 15.12], [-1.28, 1.28, 15.12], [-1.28, 2.55, 16.02], [-3.83, 2.55, 16.02], [-5.1, 0.0, 16.91], [-5.1, 2.55, 16.92], [-5.1, 3.85, 17.81], [-5.09, 1.26, 17.81], [-3.84, 1.25, 18.74], [-1.25, 1.23, 18.71], [-1.19, 2.55, 19.55], [-3.93, 2.55, 19.6], [-0.04, 2.55, 20.55], [-2.56, 2.55, 6.62], [-2.55, 1.29, 7.0], [-2.55, 3.82, 7.0], [-3.83, 1.28, 7.9], [-3.83, 3.83, 7.9], [-3.82, 5.11, 8.81], [-1.29, 5.11, 8.81], [-2.55, 2.55, 9.72], [-2.55, 0.0, 9.72], [-2.55, 1.28, 10.61], [-2.55, 3.83, 10.61], [-3.83, 1.28, 11.51], [-3.83, 3.83, 11.51], [-3.83, 0.0, 12.41], [-1.28, 0.0, 12.41], [-2.55, 2.55, 13.32], [-2.55, 0.0, 13.32], [-2.55, 1.28, 14.22], [-2.55, 3.83, 14.22], [-1.28, 3.83, 15.12], [-3.83, 3.83, 15.12], [-3.83, 0.0, 16.02], [-1.28, 0.0, 16.02], [-2.56, 2.55, 16.93], [-2.56, 0.0, 16.93], [-2.56, 1.28, 17.82], [-2.56, 3.82, 17.82], [-1.25, 3.88, 18.71], [-3.84, 3.86, 18.74], [-3.74, 5.11, 19.67], [-1.27, 0.0, 19.58], [-2.4, 0.0, 20.46], [-4.44, 2.54, 43.7], [-1.89, 2.54, 43.78], [-1.89, 5.09, 43.7], [-4.44, 5.09, 43.78], [-1.89, 2.54, 41.85], [-0.62, 1.25, 41.81], [-0.61, 3.81, 41.81], [-4.44, 5.09, 41.85], [-3.16, 3.82, 41.81], [-3.17, 1.27, 41.81], [-1.89, 5.09, 39.83], [-4.44, 5.09, 39.84], [-4.44, 2.54, 39.83], [-1.89, 2.54, 39.84], [-4.44, 5.09, 37.87], [-3.17, 3.81, 37.87], [-3.17, 1.26, 37.87], [-1.89, 2.54, 37.87], [-0.61, 1.26, 37.87], [-0.61, 3.81, 37.87], [-4.44, 2.54, 35.91], [-1.89, 2.54, 35.91], [-1.89, 5.09, 35.91], [-4.44, 5.09, 35.91], [-1.89, 2.54, 33.94], [-0.61, 1.26, 33.94], [-0.61, 3.81, 33.94], [-4.44, 5.09, 33.94], [-3.17, 3.81, 33.94], [-3.17, 1.26, 33.94], [-1.89, 5.09, 31.97], [-4.44, 5.09, 31.97], [-4.44, 2.54, 31.97], [-1.89, 2.54, 31.97], [-4.44, 5.09, 30.0], [-3.17, 3.81, 30.0], [-3.17, 1.26, 30.0], [-1.89, 2.54, 30.0], [-0.61, 1.26, 30.0], [-0.61, 3.81, 30.0], [-4.44, 2.54, 28.04], [-1.89, 2.54, 28.04], [-1.89, 5.09, 28.04], [-4.44, 5.09, 28.04], [-1.9, 2.54, 25.89], [-0.36, 1.46, 25.94], [-0.81, 4.06, 25.96], [-4.44, 5.09, 26.19], [-3.42, 3.61, 25.98], [-2.96, 1.01, 25.97], [-1.85, 0.0, 23.86], [-4.35, 0.0, 23.4], [-4.48, 2.55, 23.83], [-1.91, 2.55, 24.08], [-4.42, 0.0, 21.57], [-2.6, 4.04, 21.56], [-2.61, 1.07, 21.56], [-2.52, 2.55, 20.72], [-0.16, 1.49, 21.51], [-0.15, 3.61, 21.52]], "relaxed_positions_A": [[-0.0, 0.0, 6.62], [-0.0, 3.84, 7.0], [-0.0, 1.27, 7.0], [-1.28, 3.83, 7.9], [-1.28, 1.28, 7.9], [-1.26, 2.55, 8.81], [-3.84, 2.55, 8.81], [-5.11, 0.0, 9.72], [-5.11, 2.55, 9.72], [-5.11, 3.83, 10.61], [-5.11, 1.28, 10.61], [-1.28, 3.83, 11.51], [-1.28, 1.28, 11.51], [-1.28, 2.55, 12.41], [-3.83, 2.55, 12.41], [-5.11, 0.0, 13.32], [-5.11, 2.55, 13.32], [-5.11, 3.83, 14.22], [-5.11, 1.28, 14.22], [-3.83, 1.28, 15.12], [-1.28, 1.28, 15.12], [-1.28, 2.55, 16.02], [-3.83, 2.55, 16.02], [-5.1, 0.0, 16.92], [-5.1, 2.55, 16.93], [-5.09, 3.83, 17.82], [-5.09, 1.27, 17.83], [-3.83, 1.27, 18.78], [-1.26, 1.31, 18.71], [-1.22, 2.58, 19.54], [-3.87, 2.52, 19.7], [-0.06, 2.57, 20.57], [-2.56, 2.55, 6.62], [-2.55, 1.29, 7.0], [-2.55, 3.82, 7.0], [-3.83, 1.28, 7.9], [-3.83, 3.83, 7.9], [-3.82, 5.11, 8.81], [-1.29, 5.11, 8.81], [-2.55, 2.55, 9.72], [-2.55, 0.0, 9.72], [-2.55, 1.28, 10.61], [-2.55, 3.83, 10.61], [-3.83, 1.28, 11.51], [-3.83, 3.83, 11.51], [-3.83, 0.0, 12.41], [-1.28, 0.0, 12.41], [-2.55, 2.55, 13.32], [-2.55, 0.0, 13.32], [-2.55, 1.28, 14.22], [-2.55, 3.83, 14.22], [-1.28, 3.83, 15.12], [-3.83, 3.83, 15.12], [-3.83, 0.0, 16.02], [-1.28, 0.0, 16.02], [-2.56, 2.55, 16.92], [-2.56, 0.0, 16.93], [-2.56, 1.28, 17.82], [-2.57, 3.82, 17.82], [-1.26, 3.81, 18.69], [-3.85, 3.8, 18.79], [-3.79, 5.12, 19.67], [-1.39, 0.0, 19.52], [-2.53, -0.19, 20.39], [-4.61, 2.69, 43.74], [-2.06, 2.68, 43.83], [-2.06, 5.24, 43.74], [-4.62, 5.24, 43.83], [-2.06, 2.69, 41.89], [-0.79, 1.4, 41.86], [-0.78, 3.96, 41.86], [-4.62, 5.24, 41.89], [-3.33, 3.97, 41.86], [-3.34, 1.41, 41.86], [-2.06, 5.24, 39.88], [-4.62, 5.24, 39.89], [-4.62, 2.69, 39.88], [-2.06, 2.69, 39.89], [-4.62, 5.24, 37.92], [-3.34, 3.96, 37.92], [-3.34, 1.41, 37.92], [-2.06, 2.69, 37.92], [-0.79, 1.41, 37.92], [-0.79, 3.96, 37.92], [-4.62, 2.69, 35.95], [-2.06, 2.69, 35.95], [-2.06, 5.24, 35.95], [-4.62, 5.24, 35.95], [-2.06, 2.69, 33.98], [-0.79, 1.41, 33.98], [-0.79, 3.96, 33.98], [-4.62, 5.24, 33.98], [-3.34, 3.96, 33.98], [-3.34, 1.41, 33.98], [-2.06, 5.24, 32.02], [-4.62, 5.24, 32.02], [-4.62, 2.69, 32.02], [-2.06, 2.69, 32.02], [-4.62, 5.24, 30.05], [-3.34, 3.96, 30.05], [-3.34, 1.41, 30.05], [-2.06, 2.69, 30.05], [-0.79, 1.41, 30.05], [-0.79, 3.96, 30.05], [-4.62, 2.69, 28.08], [-2.06, 2.69, 28.08], [-2.06, 5.24, 28.08], [-4.62, 5.24, 28.08], [-2.06, 2.69, 26.01], [-0.57, 1.59, 26.04], [-0.98, 4.18, 26.08], [-4.61, 5.23, 26.23], [-3.56, 3.77, 26.05], [-3.15, 1.18, 26.02], [-2.06, 0.14, 24.01], [-4.69, -0.02, 23.63], [-4.63, 2.64, 23.99], [-2.03, 2.72, 24.22], [-4.43, 0.11, 21.81], [-2.65, 4.33, 21.61], [-3.33, 1.51, 22.25], [-2.37, 2.38, 21.04], [-0.58, 1.39, 21.42], [-0.14, 3.62, 21.52]], "largest_force_eV_per_A": 0.07}, "notes_on_the_results": {"warnings": ["BN's bare levels, and so the dipole, are those of its partly filled plane, and may be far from a real surface's. So may the line-up, where the crystals hardly bond.", "In the slab of SrMnO₃, the elements' potentials have shifted from the bulk's by amounts that differ by 0.37 eV, and their mean places its edges.", "Alone, the slab of SrMnO₃ has states deep in its gap, as a face that isn't fully reconstructed does. Its bare levels, the dipole and the work may therefore be far from a real surface's, and so may the line-up where the crystals hardly bond.", "The joined cell has rearranged, moving an atom of Mn in SrMnO₃ by 1.2 Å, and another search could end elsewhere.", "The crystals have begun to react or mix, and the values include that. These atoms have lost at least half of their shortest bonds to their own crystal, and are bonded to the other: 1 O of SrMnO₃ (from Mn to B)."]}, "run_times": ["structure search with the learned potential PET-MAD and D3 (124 atoms): 689 s on 16 vCPUs (AMD EPYC).", "r²SCAN+rVV10 potentials and edges of a bulk crystal in our DFT code, 2 runs (2 to 10 atoms): 5 to 9 s each on 16 vCPUs (AMD EPYC).", "HSE06 band edges of a bulk crystal in our DFT code, 2 runs (2 to 10 atoms): 6 to 10 s each on 16 vCPUs (AMD EPYC).", "r²SCAN+rVV10 relaxation of a slab in our DFT code, 7 runs (60 to 124 atoms): 62 to 2,048 s each on 16 vCPUs (Intel Xeon).", "r²SCAN+rVV10 single point of a slab in our DFT code, 4 runs (60 to 124 atoms): 19 to 308 s each on 16 vCPUs (Intel Xeon).", "r²SCAN+rVV10 single point of a slab in our DFT code (60 atoms): 220 s on 16 vCPUs (AMD EPYC)."]}